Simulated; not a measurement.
{"series": "Reactions with SiH4 in the gas: silylation, by its H–SiH3, at a precursor's EtCp", "what_changes": "the precursor, which may be a fragment of one or the product of its earlier exchanges, and may never have been made", "about": "These values are gathered from the members' own records, and the series may have further members that aren't given here. A pair of members is compared in the methods that have both. The methods disagree on it if two put it in opposite orders, each by more than any stated margin, and it's otherwise too close to tell if one is within that margin. Signs are counted likewise. A percentage is null where the mean size is within the margin. Agreement between methods doesn't show that they're right.", "quantities": [{"quantity": "the reaction's enthalpy at 298 K, in kJ/mol", "methods_and_checks": ["Single points in def2-TZVPD in PySCF, on ωB97X-D3(BJ) structures (or in a few cases ωB97X-V's) that the learned potential OrbMol-v2 proposed, with harmonic thermal terms. Each is one reaction of free molecules in the gas, which was listed by rule, and the pair may react faster in another way. Against measurements on small molecules, ωB97M-V missed three of our five marks. Its reaction enthalpies are off by 7 kJ/mol on average (8%) in 27 cases with no transition metal, which passed, and by 20 (24%) in 14 with one, which missed. Its 16 rates of abstraction are off threefold on average, which passed. Its 12 other rates are off twentyfold, and their changes between like cases by 106%, which missed. The worst are its only two of transition metals: Ti(NMe2)4 with NH3 is ten million times too slow, for no known reason, and Fe(CO)4 with H2, which changes spin, 20,000 times too fast. Its 20 activation energies are off by 7 kJ/mol (42%), which missed. In that order CCSD(T), which lacks that Ti case, is off by 6%, 16%, elevenfold, eightfold and 21%. Four more cases have no calculated rate. Nearly all the rates are of silanes and germanes, and none is of Mo, W, Ru, Rh or Ir, nor of an exchange between centres, a silylation, an addition to an oxo or a transfer of O."], "members": [{"member": "Co(EtCp)2 + SiH4 → Co(EtCp)(SiH3) + EtCpH (EtCp is ethylcyclopentadienyl, C7H9) (Co(EtCp)(SiH3) as a quartet)", "note": "Its own record has doubts.", "ωB97M-V": 141.0, "PW6B95-D3(BJ)": 150.0, "PBE0-D3(BJ)": 127.0, "r²SCAN-D4": 180.8}, {"member": "Ir(EtCp)(CO)2 + SiH4 → Ir(SiH3)(CO)2 + EtCpH (EtCp is ethylcyclopentadienyl, C7H9)", "ωB97M-V": 154.1, "PW6B95-D3(BJ)": 144.8, "PBE0-D3(BJ)": 142.9, "r²SCAN-D4": 137.8}, {"member": "Ir(EtCp)(chd) + SiH4 → Ir(SiH3)(chd) + EtCpH (EtCp is ethylcyclopentadienyl, C7H9) (chd is 1,3-cyclohexadiene, C6H8)", "note": "Its own record has doubts. ", "ωB97M-V": 216.0, "PW6B95-D3(BJ)": 209.0, "PBE0-D3(BJ)": 202.3, "r²SCAN-D4": 193.7}, {"member": "Ir(EtCp)(cod) + SiH4 → Ir(SiH3)(cod) + EtCpH (EtCp is ethylcyclopentadienyl, C7H9) (cod is 1,5-cyclooctadiene, C8H12)", "ωB97M-V": 212.9, "PW6B95-D3(BJ)": 201.3, "PBE0-D3(BJ)": 196.3, "r²SCAN-D4": 188.1}, {"member": "MoH2(EtCp)2 + SiH4 → MoH2(EtCp)(SiH3) + EtCpH (EtCp is ethylcyclopentadienyl, C7H9) (MoH2(EtCp)(SiH3) as a triplet)", "note": "Its own record has doubts.", "ωB97M-V": 252.5, "PW6B95-D3(BJ)": 267.0, "PBE0-D3(BJ)": 249.3, "r²SCAN-D4": 251.5}, {"member": "Ni(EtCp)2 + SiH4 → Ni(EtCp)(SiH3) + EtCpH (EtCp is ethylcyclopentadienyl, C7H9) (Ni(EtCp)2 as a triplet) (Ni(EtCp)(SiH3) as a triplet)", "ωB97M-V": 141.8, "PW6B95-D3(BJ)": 144.4, "PBE0-D3(BJ)": 129.8, "r²SCAN-D4": 142.2}, {"member": "Rh(EtCp)(CO)2 + SiH4 → Rh(SiH3)(CO)2 + EtCpH (EtCp is ethylcyclopentadienyl, C7H9)", "note": "Its own record has doubts.", "ωB97M-V": 126.8, "PW6B95-D3(BJ)": 125.4, "PBE0-D3(BJ)": 123.2, "r²SCAN-D4": 136.7}, {"member": "Rh(EtCp)(chd) + SiH4 → Rh(SiH3)(chd) + EtCpH (EtCp is ethylcyclopentadienyl, C7H9) (chd is 1,3-cyclohexadiene, C6H8)", "note": "Its own record has doubts.", "ωB97M-V": 195.9, "PW6B95-D3(BJ)": 195.3, "PBE0-D3(BJ)": 190.7, "r²SCAN-D4": 195.1}, {"member": "Rh(EtCp)(cod) + SiH4 → Rh(SiH3)(cod) + EtCpH (EtCp is ethylcyclopentadienyl, C7H9) (cod is 1,5-cyclooctadiene, C8H12)", "note": "Its own record has doubts.", "ωB97M-V": 178.4, "PW6B95-D3(BJ)": 172.2, "PBE0-D3(BJ)": 167.0, "r²SCAN-D4": 171.8}, {"member": "Ru(EtCp)(dmpd) + SiH4 → Ru(SiH3)(dmpd) + EtCpH (dmpd is 2,4-dimethylpentadienyl, C7H11) (EtCp is ethylcyclopentadienyl, C7H9)", "note": "Its own record has doubts.", "ωB97M-V": 254.1, "PW6B95-D3(BJ)": 249.0, "PBE0-D3(BJ)": 240.2, "r²SCAN-D4": 237.1}, {"member": "Ru(EtCp)2 + SiH4 → Ru(EtCp)(SiH3) + EtCpH (EtCp is ethylcyclopentadienyl, C7H9)", "note": "Its own record has doubts.", "ωB97M-V": 300.8, "PW6B95-D3(BJ)": 299.3, "PBE0-D3(BJ)": 289.1, "r²SCAN-D4": 284.7}], "agreement": {"margin": 4.0, "all methods": {"on_each_member's_sign": {"agree": 11, "disagree": 0}, "on_each_pair's_order": {"agree": 45, "disagree": 4, "too_close_to_tell": 6}}, "PW6B95-D3(BJ) against ωB97M-V": {"on_each_member's_sign": {"agree": 11, "disagree": 0}, "on_each_pair's_order": {"agree": 50, "disagree": 1, "too_close_to_tell": 4}, "mean_difference": -1.51, "mean_absolute_difference_as_percent_of_the_mean_size": 3.2, "mean_absolute_difference_in_changes_between_members_as_percent_of_their_mean_size": 13.6}, "PBE0-D3(BJ) against ωB97M-V": {"on_each_member's_sign": {"agree": 11, "disagree": 0}, "on_each_pair's_order": {"agree": 51, "disagree": 0, "too_close_to_tell": 4}, "mean_difference": -10.6, "mean_absolute_difference_as_percent_of_the_mean_size": 5.4, "mean_absolute_difference_in_changes_between_members_as_percent_of_their_mean_size": 7.7}, "r²SCAN-D4 against ωB97M-V": {"on_each_member's_sign": {"agree": 11, "disagree": 0}, "on_each_pair's_order": {"agree": 46, "disagree": 4, "too_close_to_tell": 5}, "mean_difference": -4.98, "mean_absolute_difference_as_percent_of_the_mean_size": 7.1, "mean_absolute_difference_in_changes_between_members_as_percent_of_their_mean_size": 30.3}}}, {"quantity": "the enthalpy of the fastest path's highest saddle over the free reactants at 298 K, in kJ/mol", "methods_and_checks": ["Single points in def2-TZVPD in PySCF, on ωB97X-D3(BJ) structures (or in a few cases ωB97X-V's) that the learned potential OrbMol-v2 proposed, with harmonic thermal terms. Each is one reaction of free molecules in the gas, which was listed by rule, and the pair may react faster in another way. Against measurements on small molecules, ωB97M-V missed three of our five marks. Its reaction enthalpies are off by 7 kJ/mol on average (8%) in 27 cases with no transition metal, which passed, and by 20 (24%) in 14 with one, which missed. Its 16 rates of abstraction are off threefold on average, which passed. Its 12 other rates are off twentyfold, and their changes between like cases by 106%, which missed. The worst are its only two of transition metals: Ti(NMe2)4 with NH3 is ten million times too slow, for no known reason, and Fe(CO)4 with H2, which changes spin, 20,000 times too fast. Its 20 activation energies are off by 7 kJ/mol (42%), which missed. In that order CCSD(T), which lacks that Ti case, is off by 6%, 16%, elevenfold, eightfold and 21%. Four more cases have no calculated rate. Nearly all the rates are of silanes and germanes, and none is of Mo, W, Ru, Rh or Ir, nor of an exchange between centres, a silylation, an addition to an oxo or a transfer of O."], "members": [{"member": "Co(EtCp)2 + SiH4 → Co(EtCp)(SiH3) + EtCpH (EtCp is ethylcyclopentadienyl, C7H9) (Co(EtCp)(SiH3) as a quartet)", "note": "Its own record has doubts.", "ωB97M-V": 137.5, "PW6B95-D3(BJ)": 131.7, "PBE0-D3(BJ)": 109.9, "r²SCAN-D4": 97.3}, {"member": "Ir(EtCp)(CO)2 + SiH4 → Ir(SiH3)(CO)2 + EtCpH (EtCp is ethylcyclopentadienyl, C7H9)", "ωB97M-V": 120.9, "PW6B95-D3(BJ)": 129.7, "PBE0-D3(BJ)": 108.5, "r²SCAN-D4": 106.5}, {"member": "Ir(EtCp)(chd) + SiH4 → Ir(SiH3)(chd) + EtCpH (EtCp is ethylcyclopentadienyl, C7H9) (chd is 1,3-cyclohexadiene, C6H8)", "note": "Its own record has doubts.", "ωB97M-V": 103.4, "PW6B95-D3(BJ)": 108.2, "PBE0-D3(BJ)": 87.4, "r²SCAN-D4": 84.0}, {"member": "Ir(EtCp)(cod) + SiH4 → Ir(SiH3)(cod) + EtCpH (EtCp is ethylcyclopentadienyl, C7H9) (cod is 1,5-cyclooctadiene, C8H12)", "ωB97M-V": 121.1, "PW6B95-D3(BJ)": 127.3, "PBE0-D3(BJ)": 105.2, "r²SCAN-D4": 105.4}, {"member": "MoH2(EtCp)2 + SiH4 → MoH2(EtCp)(SiH3) + EtCpH (EtCp is ethylcyclopentadienyl, C7H9) (MoH2(EtCp)(SiH3) as a triplet)", "note": "Its own record has doubts.", "ωB97M-V": 174.0, "PW6B95-D3(BJ)": 170.1, "PBE0-D3(BJ)": 149.4, "r²SCAN-D4": 150.9}, {"member": "Ni(EtCp)2 + SiH4 → Ni(EtCp)(SiH3) + EtCpH (EtCp is ethylcyclopentadienyl, C7H9) (Ni(EtCp)2 as a triplet) (Ni(EtCp)(SiH3) as a triplet)", "ωB97M-V": 164.5, "PW6B95-D3(BJ)": 156.2, "PBE0-D3(BJ)": 136.0, "r²SCAN-D4": 130.4}, {"member": "Rh(EtCp)(CO)2 + SiH4 → Rh(SiH3)(CO)2 + EtCpH (EtCp is ethylcyclopentadienyl, C7H9)", "note": "Its own record has doubts.", "ωB97M-V": 141.0, "PW6B95-D3(BJ)": 135.8, "PBE0-D3(BJ)": 118.3, "r²SCAN-D4": 118.7}, {"member": "Rh(EtCp)(chd) + SiH4 → Rh(SiH3)(chd) + EtCpH (EtCp is ethylcyclopentadienyl, C7H9) (chd is 1,3-cyclohexadiene, C6H8)", "note": "Its own record has doubts.", "ωB97M-V": 130.2, "PW6B95-D3(BJ)": 129.3, "PBE0-D3(BJ)": 116.6, "r²SCAN-D4": 111.4}, {"member": "Rh(EtCp)(cod) + SiH4 → Rh(SiH3)(cod) + EtCpH (EtCp is ethylcyclopentadienyl, C7H9) (cod is 1,5-cyclooctadiene, C8H12)", "note": "Its own record has doubts.", "ωB97M-V": 144.7, "PW6B95-D3(BJ)": 134.6, "PBE0-D3(BJ)": 125.3, "r²SCAN-D4": 116.9}, {"member": "Ru(EtCp)(dmpd) + SiH4 → Ru(SiH3)(dmpd) + EtCpH (dmpd is 2,4-dimethylpentadienyl, C7H11) (EtCp is ethylcyclopentadienyl, C7H9)", "note": "Its own record has doubts.", "ωB97M-V": 136.4, "PW6B95-D3(BJ)": 138.6, "PBE0-D3(BJ)": 119.5, "r²SCAN-D4": 116.0}, {"member": "Ru(EtCp)2 + SiH4 → Ru(EtCp)(SiH3) + EtCpH (EtCp is ethylcyclopentadienyl, C7H9)", "note": "Its own record has doubts.", "ωB97M-V": 151.2, "PW6B95-D3(BJ)": 151.9, "PBE0-D3(BJ)": 138.3, "r²SCAN-D4": 135.4}], "agreement": {"margin": 4.0, "all methods": {"on_each_member's_sign": {"agree": 11, "disagree": 0}, "on_each_pair's_order": {"agree": 40, "disagree": 4, "too_close_to_tell": 11}}, "PW6B95-D3(BJ) against ωB97M-V": {"on_each_member's_sign": {"agree": 11, "disagree": 0}, "on_each_pair's_order": {"agree": 44, "disagree": 0, "too_close_to_tell": 11}, "mean_difference": -1.05, "mean_absolute_difference_as_percent_of_the_mean_size": 3.7, "mean_absolute_difference_in_changes_between_members_as_percent_of_their_mean_size": 31.3}, "PBE0-D3(BJ) against ωB97M-V": {"on_each_member's_sign": {"agree": 11, "disagree": 0}, "on_each_pair's_order": {"agree": 45, "disagree": 1, "too_close_to_tell": 9}, "mean_difference": -19.1, "mean_absolute_difference_as_percent_of_the_mean_size": 13.8, "mean_absolute_difference_in_changes_between_members_as_percent_of_their_mean_size": 29.1}, "r²SCAN-D4 against ωB97M-V": {"on_each_member's_sign": {"agree": 11, "disagree": 0}, "on_each_pair's_order": {"agree": 45, "disagree": 4, "too_close_to_tell": 6}, "mean_difference": -22.9, "mean_absolute_difference_as_percent_of_the_mean_size": 16.5, "mean_absolute_difference_in_changes_between_members_as_percent_of_their_mean_size": 38.4}}}]}